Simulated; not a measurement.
{"material": "amorphous As₃₃Si₁₇Se₂₆.₅Te₂₃.₅", "family": "chalcogenide glasses", "design": {"Ge": 0, "As": 33, "Sb": 0, "Si": 17, "Ga": 0, "chalcogens": {"Se": 53, "Te": 47}}, "nominal_atomic_percent": {"As": 33, "Si": 17, "Se": 26.5, "Te": 23.5}, "method": "One small cell of this glass, which a learned potential quenched from the melt. r²SCAN-D3 in the DFT code relaxed the atoms without spin, in a cell whose volume the potential had set, and HSE06 was run on the result. A gap lies between a cell's highest filled and lowest empty levels at Γ. The gap without tail states leaves about four orbitals per hundred atoms out of each band. The formation energy is from the elements' crystals, with no correction. The quench is many orders of magnitude faster than any real melt's, and the glass has no hydrogen or pores, so a deposited film may be denser or lighter. This composition may crystallise or unmix when it is really melted. In tests r²SCAN-D3 lowered the potential's resting cells by 20 to 75 meV/atom, so the potential's structures are approximate.", "check_against_measurements": "None of these values has been checked against measurements.", "atoms_in_the_cell": {"As": 26, "Se": 21, "Si": 14, "Te": 19}, "shows_crystalline_order": false, "formation_energy_ev_per_atom": -0.084, "r2scan_gap_ev": 1.019, "r2scan_gap_without_tail_states_ev": 1.57, "hse06_gap_ev": 1.432, "hse06_gap_without_tail_states_ev": 2.012, "relaxation": {"converged": true, "steps": 12, "energy_change_ev": -1.739, "largest_force_left_ev_per_angstrom": 0.041}, "structure_from_the_learned_potential": {"cubic_cell_side_angstrom": 13.696, "positions_angstrom": {"As": [[0.952, 7.395, 8.84], [9.826, 10.745, 4.179], [7.588, 3.088, 0.182], [1.585, 11.706, 11.461], [7.474, 13.145, 9.109], [7.89, 13.604, 2.114], [7.564, 7.899, 11.234], [3.944, 6.22, 1.688], [6.859, 6.615, 5.626], [9.712, 8.777, 5.74], [11.069, 8.244, 1.608], [11.817, 10.309, 2.763], [1.336, 12.044, 4.749], [5.983, 8.539, 4.277], [2.108, 1.977, 12.213], [7.277, 8.278, 2.161], [5.7, 7.421, 0.399], [13.407, 8.963, 4.154], [1.751, 1.617, 9.79], [12.561, 7.818, 10.215], [0.112, 13.39, 1.147], [2.68, 1.225, 6.624], [8.363, 7.821, 8.871], [6.056, 9.767, 10.563], [8.115, 11.224, 10.589], [4.38, 13.442, 7.547]], "Se": [[13.139, 1.31, 5.108], [6.3, 2.777, 5.544], [4.976, 13.565, 11.345], [5.599, 4.689, 2.548], [13.205, 12.54, 8.223], [12.355, 0.367, 11.391], [6.235, 1.289, 1.071], [9.805, 0.135, 8.938], [11.177, 12.162, 5.643], [12.71, 3.181, 0.093], [13.097, 6.837, 12.37], [12.114, 2.49, 8.711], [11.865, 10.574, 12.534], [11.361, 13.674, 1.548], [5.011, 3.004, 9.092], [0.935, 9.612, 0.769], [11.195, 5.974, 9.45], [12.389, 4.732, 6.057], [9.677, 2.012, 5.783], [3.534, 4.885, 5.979], [1.112, 5.016, 9.079]], "Si": [[5.521, 4.817, 4.821], [2.93, 13.451, 12.383], [4.043, 0.948, 9.543], [4.441, 2.977, 6.849], [0.126, 11.467, 13.361], [0.465, 13.345, 10.156], [13.686, 1.263, 13.031], [11.81, 2.564, 6.466], [9.687, 13.587, 6.657], [12.686, 4.669, 8.32], [10.828, 2.001, 0.619], [12.686, 8.717, 13.624], [6.578, 10.436, 1.449], [0.584, 13.546, 6.464]], "Te": [[12.705, 6.756, 2.941], [9.204, 6.506, 4.45], [3.656, 5.935, 11.729], [9.39, 3.435, 2.089], [4.574, 9.802, 0.072], [6.242, 5.671, 10.79], [2.788, 8.264, 10.562], [2.816, 10.257, 6.014], [3.015, 0.322, 4.172], [8.294, 11.754, 0.228], [9.848, 9.977, 9.089], [6.103, 12.05, 3.315], [3.117, 11.388, 8.527], [7.496, 12.367, 6.55], [6.168, 9.036, 8.058], [9.27, 1.731, 12.343], [3.188, 12.782, 1.055], [12.22, 8.612, 6.465], [3.519, 7.857, 3.691]]}}, "structure_relaxed_by_dft": {"cubic_cell_side_angstrom": 13.696, "positions_angstrom": {"As": [[0.935, 7.654, 8.832], [9.853, 10.605, 4.425], [7.255, 2.709, 0.265], [1.743, 11.968, 11.507], [7.616, 13.411, 8.894], [7.887, 13.058, 2.366], [7.286, 8.175, 11.143], [3.675, 6.011, 1.831], [6.911, 6.388, 5.722], [9.831, 8.649, 6.011], [10.799, 8.516, 1.406], [11.685, 10.354, 2.816], [1.482, 12.293, 4.674], [6.044, 8.198, 4.238], [2.132, 2.087, 12.568], [7.187, 7.667, 2.119], [5.495, 6.922, 0.466], [13.379, 8.865, 3.939], [1.916, 1.932, 10.115], [12.446, 8.032, 10.074], [13.632, 13.445, 1.23], [3.217, 0.939, 6.598], [8.147, 8.004, 8.81], [5.824, 10.039, 10.309], [7.842, 11.515, 10.503], [4.56, 13.17, 8.043]], "Se": [[13.588, 1.557, 5.085], [6.304, 2.573, 5.573], [5.097, 0.214, 11.731], [5.113, 4.213, 2.654], [13.478, 12.904, 8.204], [12.43, 0.579, 11.369], [6.256, 0.789, 1.335], [10.036, 13.696, 8.839], [11.364, 12.065, 5.617], [12.516, 3.244, 0.176], [12.693, 7.072, 12.273], [12.277, 2.707, 8.592], [11.949, 10.892, 12.245], [11.155, 0.029, 1.471], [5.316, 2.82, 9.153], [0.749, 9.731, 0.706], [11.185, 6.204, 9.19], [12.433, 4.872, 5.86], [9.972, 1.981, 5.624], [3.709, 4.872, 6.218], [1.118, 5.282, 8.967]], "Si": [[5.576, 4.63, 4.841], [3.008, 13.585, 12.716], [4.096, 0.986, 9.835], [4.557, 2.922, 7.003], [0.151, 11.663, 13.298], [0.629, 13.644, 10.246], [13.626, 1.384, 13.169], [12.025, 2.678, 6.335], [9.881, 13.552, 6.552], [12.731, 4.897, 8.139], [10.604, 2.041, 0.563], [12.463, 9.01, 13.471], [6.669, 9.892, 1.44], [0.971, 0.122, 6.459]], "Te": [[12.522, 6.824, 2.509], [9.293, 6.488, 4.613], [3.544, 5.889, 11.59], [9.086, 3.466, 1.981], [4.657, 9.37, 13.67], [6.022, 5.988, 10.396], [2.494, 8.284, 10.898], [2.83, 10.366, 5.831], [3.329, 0.345, 3.924], [8.563, 11.279, 0.497], [9.618, 10.116, 9.256], [6.09, 11.39, 3.37], [3.081, 11.054, 8.476], [7.598, 12.552, 6.39], [5.996, 9.195, 7.851], [9.05, 1.776, 12.279], [3.07, 12.504, 1.232], [12.406, 8.481, 6.322], [3.528, 7.715, 3.765]]}}, "run_times": ["a learned potential's quench at 0.5 K/ps in LAMMPS, 4 melts to a run, 4 runs (400 atoms): 5,284 to 5,389 s each on 4 vCPUs (AMD EPYC).", "a learned potential's quench of 6 small cells in LAMMPS (80 atoms): 158 s on 4 vCPUs (Intel Xeon).", "r²SCAN-D3 relaxation, 6 runs (78 to 80 atoms): 157 to 412 s each on 16 vCPUs (AMD EPYC, Intel Xeon).", "r²SCAN-D3 single point, 6 runs (78 to 80 atoms): 11 to 41 s each on 16 vCPUs (AMD EPYC, Intel Xeon).", "HSE06 single point, 6 runs (78 to 80 atoms): 27 to 43 s each on 16 vCPUs (AMD EPYC, Intel Xeon)."]}